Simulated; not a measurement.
{"material": "R-3c TeO₃(01-12) on Pnma Ca₂Sn(100)", "family": "junctions of semiconductors and insulators", "design": {"substrate": "Ca2Sn", "film": "TeO3", "fit": 1}, "method": "One abrupt interface between two stoichiometric slabs in vacuum, at 0 K, with the film strained to the substrate. Indices are on the axes of each space group's standard setting. Each crystal was relaxed beforehand in r²SCAN+rVV10 in VASP. The learned potential PET-MAD ranked its faces and endings, and with D3 chose the arrangement, and but for magnetic metals and some other magnets set the film's thinning and inner displacements and each slab's far face, which DFT holds as they are. r²SCAN+rVV10 in our DFT code (PAW, 480 eV, dipole correction) relaxed up to 6 Å on each side of the interface, and the same atoms of each slab alone, for up to three pairs of endings. The values are those of the pair with the highest work of separation less the cost of its two cuts, which is the potential's less what the bare slabs gain in DFT. Band edges are those of the unstrained bulk crystals in HSE06, plus any spin–orbit shift from r²SCAN in VASP, lined up by the atoms' potentials in each slab's middle, and followed to the interface along any field there.", "check_against_measurements": {"summary": "The valence offsets were compared with published measurements on 103 pairs, whatever face was measured, and the conduction offsets on 40, many of them derived from measured gaps. They were 0.91 and 0.93 eV off (root mean square). Half of the valence offsets were within 0.38 eV, but 19 missed by over 1 eV, and the worst by 3.9 eV. Sorted afterwards, those with a face that is said to be made neutral by a partly filled plane, or with a warning of a field, did no better than predicting no change, and those with a gap of over 6 eV were about 1.2 eV off. The work and the dipole are unchecked. About a fifth of the library was added after this comparison: most of its magnets, ordered alloys and semimetals, every crystal of over 24 atoms, and those with Pr, Nd or a noble gas.", "properties": {"valence offset": {"bar": "missed, with a mean error in a change of 0.92 eV, against a bar of 0.35 and 1.76 for predicting no change", "least_change_taken_as_resolved": "0.95 eV"}, "conduction offset": {"bar": "missed, with a mean error in a change of 0.70 eV, against a bar of 0.35 and 1.42 for predicting no change", "least_change_taken_as_resolved": "0.95 eV"}}}, "known_limit": "Our DFT code often warns that a k-mesh, which is shifted off Γ, lacks the crystal's symmetry. For 107 bulk crystals with that warning, the HSE06 gaps were within 0.1 eV of VASP's. Its effect on the slabs is untested.", "warnings": ["Nothing tests how far the two crystals would react in time, or whether this interface could be grown. Other faces, endings or oxygen contents can give very different values."], "caution": "Some of these results are doubtful; see the notes after them.", "substrate": {"formula": "Ca2Sn", "space_group": "Pnma", "lattice_lengths_A": [7.907, 5.04, 9.531], "face": "(100)", "cells_in_the_ending": 1, "outer_planes_before_relaxing": "Ca, Ca at 1.1 Å, Sn₂ at 1.8 Å, Ca at 2.5 Å", "on_the_relaxed_bare_face": "each element's outermost atom lies at a depth of 0.0 Å for Ca and 1.1 Å for Sn", "hse06_gap_eV": 0.38, "r2scan_rvv10_gap_without_spin_orbit_coupling_eV": 0.31, "spin_orbit_coupling_included": true, "bare_ionisation_energy_eV": 2.44, "bare_electron_affinity_eV": 2.06}, "film": {"formula": "TeO3", "space_group": "R-3c", "lattice_lengths_A": [4.883, 4.883, 13.041], "face": "(01-12)", "cells_in_the_ending": 1, "outer_planes_before_relaxing": "O, O₂ at 1.3 Å, Te₂ at 1.8 Å, O₂ at 2.3 Å (the cut goes through a plane of O₂, and leaves it partly filled, with O)", "on_the_relaxed_bare_face": "each element's outermost atom lies at a depth of 0.0 Å for O and 1.6 Å for Te", "note": "The lattice lengths are the unstrained crystal's, and the bare levels the strained film's.", "hse06_gap_eV": 3.15, "r2scan_rvv10_gap_without_spin_orbit_coupling_eV": 2.13, "spin_orbit_coupling_included": true, "bare_ionisation_energy_eV": 11.31, "bare_electron_affinity_eV": 8.17}, "fit": "2 cells of TeO₃(01-12) on 1 of Ca₂Sn(100), with [01-1-1] along [010], in 48.0 Å² and 132 atoms; the film is strained by −2.4% and −2.7% in the plane and −0.6% along its normal", "values": {"valence_offset_eV": -3.51, "conduction_offset_eV": -0.74, "work_of_separation_J_per_m2": 7.03, "shortest_distance_across_A": 2.17, "interface_dipole_eV": 5.36, "alignment": "a broken gap (type III), with the lower conduction edge in TeO₃ and the higher valence edge in Ca₂Sn"}, "standard_errors": {"valence_offset_eV": 0.2, "conduction_offset_eV": 0.2, "interface_dipole_eV": 0.2}, "definitions": {"valence_offset_eV": "The film's valence edge less the substrate's.", "conduction_offset_eV": "The film's conduction edge less the substrate's.", "work_of_separation_J_per_m2": "The energy to part the interface into two relaxed slabs, with the film still strained.", "shortest_distance_across_A": "The shortest distance between an atom of the substrate and one of the film.", "interface_dipole_eV": "How far joining raises the film's levels against the substrate's, from where a common vacuum level puts them.", "standard_errors": "Rough allowances for tied endings, a field in a slab, charge in r²SCAN's bands or a semimetal's gap on the k-mesh. They aren't statistical, and leave out the method's own error."}, "search": ["the learned potential PET-MAD, with D3's dispersion, relaxed 32 placings, and has a work of separation of 5.64 J/m² for this one", "Ca₂Sn ends, before relaxing and in one cell of its face, in Ca, Ca at 1.1 Å, Sn₂ at 1.8 Å, Ca at 2.5 Å", "TeO₃ ends, before relaxing and in one cell of its face, in O, O₂ at 1.3 Å, Te₂ at 1.8 Å, O₂ at 2.3 Å (the cut goes through a plane of O₂, and leaves it partly filled, with O)"], "other_endings": [], "bonding": "shortest distance across 2.17 Å (O–Ca, the film's atom first); contacts within 1.17 times their covalent radii and 0.7 Å of both atoms' shortest: O–Ca 52.0 per nm² at 2.17–2.81 Å", "structure": {"cell_A": [[5.04, 0.0, 0.0], [0.0, 9.531, 0.0], [0.0, 0.0, 60.48]], "symbols": "Ca Ca Sn Sn Ca Ca Ca Ca Sn Sn Ca Ca Ca Ca Sn Sn Ca Ca Ca Ca Sn Sn Ca Ca Ca Ca Sn Sn Ca Ca Ca Ca Sn Sn Ca Ca O O O Te Te O O O O O O Te Te O O O O O O Te Te O O O O O O Te Te O O O O O O Te Te O O O O O O Te Te O O O O O O Te Te O O O O O O Te Te O O O O O O Te Te O O O O O O Te Te O O O O O O Te Te O O O O O O Te Te O O O", "substrate_atoms": 36, "positions_from_the_learned_potential_A": [[1.26, 7.79, 7.91], [1.26, 4.0, 8.4], [3.78, 5.95, 9.05], [1.26, 1.11, 9.46], [3.78, 9.01, 10.15], [3.79, 3.03, 11.04], [1.26, 6.54, 11.5], [1.26, 0.69, 12.6], [3.78, 8.49, 13.31], [1.26, 3.72, 13.31], [3.78, 5.44, 14.04], [3.78, 1.75, 15.11], [1.26, 7.78, 15.46], [1.26, 4.09, 16.53], [3.78, 5.81, 17.26], [1.26, 1.04, 17.27], [3.78, 8.85, 18.0], [3.78, 3.01, 19.06], [1.26, 6.52, 19.42], [1.26, 0.68, 20.48], [3.78, 8.49, 21.21], [1.26, 3.72, 21.22], [3.78, 5.44, 21.95], [3.78, 1.75, 23.01], [1.26, 7.78, 23.37], [1.26, 4.09, 24.43], [3.78, 5.81, 25.17], [1.26, 1.04, 25.17], [3.9, 8.74, 26.36], [3.5, 2.64, 27.04], [0.65, 4.02, 28.74], [0.93, 7.14, 30.22], [3.03, 6.15, 27.85], [1.19, 0.7, 28.11], [3.35, 4.52, 30.7], [3.92, 0.93, 30.3], [0.14, 3.62, 52.57], [1.0, 1.26, 51.33], [3.49, 1.95, 51.46], [0.06, 2.94, 50.9], [2.57, 5.35, 50.52], [4.18, 4.47, 50.11], [1.75, 3.67, 50.24], [2.39, 1.36, 48.85], [4.92, 2.23, 49.03], [3.11, 3.75, 47.73], [0.6, 4.52, 47.75], [2.21, 5.3, 47.11], [4.74, 2.93, 47.2], [1.34, 2.14, 46.62], [3.84, 1.35, 46.59], [4.64, 3.66, 45.37], [2.03, 4.58, 45.38], [0.29, 1.33, 44.13], [2.83, 2.12, 44.16], [4.45, 2.93, 43.61], [1.93, 5.31, 43.61], [3.58, 4.52, 43.09], [1.03, 3.74, 43.06], [1.83, 1.27, 41.85], [4.27, 2.2, 41.85], [2.53, 3.71, 40.61], [0.03, 4.5, 40.64], [1.65, 5.31, 40.09], [4.17, 2.93, 40.09], [0.77, 2.14, 39.56], [3.27, 1.35, 39.53], [4.07, 3.66, 38.32], [1.47, 4.58, 38.32], [4.76, 1.33, 37.08], [2.27, 2.12, 37.11], [3.89, 2.94, 36.58], [1.35, 5.31, 36.55], [2.93, 4.46, 35.93], [0.45, 3.73, 35.93], [1.31, 1.22, 34.59], [3.74, 2.14, 34.78], [1.66, 3.84, 33.18], [4.16, 4.56, 33.45], [0.8, 5.47, 32.99], [3.46, 2.82, 33.06], [0.09, 1.89, 32.12], [2.54, 0.84, 32.08], [3.98, 2.76, 29.23], [0.14, 8.39, 52.57], [1.0, 6.02, 51.33], [3.49, 6.72, 51.46], [0.06, 7.71, 50.9], [2.57, 0.59, 50.52], [4.18, 9.23, 50.11], [1.75, 8.44, 50.24], [2.39, 6.12, 48.85], [4.92, 7.0, 49.03], [3.11, 8.51, 47.73], [0.6, 9.29, 47.75], [2.21, 0.54, 47.11], [4.74, 7.69, 47.2], [1.34, 6.91, 46.62], [3.84, 6.12, 46.59], [4.64, 8.42, 45.37], [2.03, 9.35, 45.38], [0.29, 6.1, 44.13], [2.83, 6.88, 44.16], [4.45, 7.69, 43.61], [1.93, 0.54, 43.61], [3.58, 9.29, 43.09], [1.03, 8.5, 43.06], [1.83, 6.04, 41.85], [4.27, 6.96, 41.85], [2.53, 8.48, 40.61], [0.03, 9.27, 40.64], [1.65, 0.55, 40.09], [4.17, 7.69, 40.09], [0.77, 6.91, 39.56], [3.27, 6.12, 39.53], [4.07, 8.42, 38.32], [1.47, 9.35, 38.32], [4.76, 6.1, 37.08], [2.27, 6.88, 37.11], [3.89, 7.69, 36.59], [1.36, 0.54, 36.51], [2.94, 9.23, 35.93], [0.45, 8.48, 35.95], [1.22, 6.05, 34.76], [3.7, 6.91, 34.77], [1.77, 8.24, 33.51], [4.32, 9.39, 33.75], [0.92, 0.35, 32.88], [3.55, 7.74, 33.09], [0.49, 4.93, 30.67], [2.44, 6.28, 31.83], [0.33, 8.92, 31.21]], "relaxed_positions_A": [[1.26, 7.79, 7.91], [1.26, 4.0, 8.4], [3.78, 5.95, 9.05], [1.26, 1.11, 9.46], [3.78, 9.01, 10.15], [3.79, 3.03, 11.04], [1.26, 6.54, 11.5], [1.26, 0.69, 12.6], [3.78, 8.49, 13.31], [1.26, 3.72, 13.31], [3.78, 5.44, 14.04], [3.78, 1.75, 15.11], [1.26, 7.78, 15.46], [1.26, 4.09, 16.53], [3.78, 5.81, 17.26], [1.26, 1.04, 17.27], [3.78, 8.85, 18.0], [3.78, 3.01, 19.06], [1.26, 6.52, 19.42], [1.26, 0.68, 20.48], [3.78, 8.49, 21.21], [1.26, 3.72, 21.22], [3.78, 5.44, 21.95], [3.78, 1.75, 23.01], [1.26, 7.78, 23.37], [1.26, 4.09, 24.43], [3.78, 5.81, 25.17], [1.26, 1.04, 25.17], [3.74, 8.82, 26.62], [3.69, 3.11, 27.51], [0.92, 3.38, 30.52], [1.1, 8.23, 30.07], [1.25, 6.04, 27.03], [1.19, 1.06, 27.93], [3.5, 5.57, 30.24], [3.58, 1.08, 30.55], [-0.06, 3.33, 52.47], [0.8, 0.97, 51.23], [3.29, 1.66, 51.36], [-0.14, 2.65, 50.8], [2.37, 5.06, 50.42], [3.98, 4.18, 50.01], [1.55, 3.38, 50.14], [2.19, 1.07, 48.75], [4.72, 1.94, 48.93], [2.91, 3.46, 47.63], [0.4, 4.23, 47.65], [2.01, 5.02, 47.01], [4.54, 2.64, 47.1], [1.14, 1.85, 46.52], [3.63, 1.06, 46.49], [4.43, 3.37, 45.27], [1.83, 4.29, 45.28], [0.08, 1.04, 44.03], [2.63, 1.83, 44.06], [4.25, 2.64, 43.51], [1.73, 5.02, 43.51], [3.37, 4.23, 42.99], [0.83, 3.45, 42.96], [1.63, 0.99, 41.75], [4.07, 1.91, 41.75], [2.32, 3.42, 40.51], [-0.17, 4.21, 40.54], [1.45, 5.02, 39.99], [3.97, 2.64, 39.99], [0.57, 1.85, 39.46], [3.07, 1.06, 39.43], [3.87, 3.37, 38.22], [1.27, 4.29, 38.23], [4.56, 1.04, 36.98], [2.07, 1.83, 37.01], [3.69, 2.62, 36.5], [1.15, 5.03, 36.42], [2.78, 4.2, 35.93], [0.24, 3.44, 35.89], [1.02, 1.08, 34.7], [3.5, 1.97, 34.75], [2.2, 4.44, 32.09], [4.64, 4.91, 32.1], [1.12, 5.98, 32.58], [3.53, 3.47, 33.42], [-0.04, 2.52, 32.53], [2.51, 2.04, 32.42], [3.75, 3.38, 29.66], [-0.06, 8.1, 52.47], [0.8, 5.73, 51.23], [3.29, 6.43, 51.36], [-0.14, 7.42, 50.8], [2.37, 0.3, 50.42], [3.98, 8.95, 50.01], [1.55, 8.15, 50.14], [2.19, 5.84, 48.75], [4.72, 6.71, 48.93], [2.91, 8.22, 47.63], [0.4, 9.0, 47.65], [2.01, 0.25, 47.01], [4.54, 7.4, 47.1], [1.14, 6.62, 46.52], [3.63, 5.83, 46.49], [4.43, 8.13, 45.27], [1.83, 9.06, 45.28], [0.08, 5.81, 44.03], [2.63, 6.6, 44.06], [4.25, 7.4, 43.51], [1.73, 0.26, 43.51], [3.37, 9.0, 42.99], [0.83, 8.21, 42.96], [1.63, 5.75, 41.75], [4.07, 6.67, 41.75], [2.32, 8.19, 40.51], [-0.17, 8.98, 40.54], [1.45, 0.26, 39.99], [3.97, 7.4, 39.99], [0.57, 6.62, 39.46], [3.07, 5.83, 39.43], [3.87, 8.13, 38.22], [1.27, 9.06, 38.23], [4.56, 5.81, 36.98], [2.07, 6.6, 37.01], [3.68, 7.41, 36.42], [1.16, 0.27, 36.47], [2.76, 9.0, 35.88], [0.25, 8.26, 35.82], [0.97, 5.49, 34.58], [3.46, 6.9, 34.6], [1.86, 8.73, 32.64], [4.27, 9.55, 32.88], [0.98, 0.88, 32.83], [3.68, 7.7, 32.65], [1.17, 6.07, 30.48], [3.68, 8.1, 30.55], [0.9, 10.41, 30.86]], "largest_force_eV_per_A": 0.076}, "notes_on_the_results": {"warnings": ["The slab of TeO₃ carries a field, by which its levels are put 0.16 eV lower at the interface than in its middle. The values are less sure for that.", "Alone, the slab of TeO₃ has states deep in its gap, as a face that isn't fully reconstructed does. Its bare levels, the dipole and the work may therefore be far from a real surface's, and so may the line-up where the crystals hardly bond.", "In r²SCAN's narrower gaps the two crystals' bands overlap, so charge that passes between them may make the offsets too small.", "The joined cell has rearranged, moving an atom of Ca in Ca₂Sn by 4.5 Å and an atom of O in TeO₃ by 3.1 Å, and another search could end elsewhere.", "The crystals have begun to react or mix, and the values include that. These atoms have lost at least half of their shortest bonds to their own crystal, and are bonded to the other: 2 Ca of Ca₂Sn (from Sn to O) and 3 O of TeO₃ (from Te to Ca)."]}, "run_times": ["structure search with the learned potential PET-MAD and D3 (132 atoms): 573 s on 16 vCPUs (AMD EPYC).", "r²SCAN+rVV10 potentials and edges of a bulk crystal in our DFT code, 2 runs (8 to 12 atoms): 7 s each on 16 vCPUs (AMD EPYC, Intel Xeon).", "HSE06 band edges of a bulk crystal in our DFT code, 2 runs (8 to 12 atoms): 11 to 13 s each on 16 vCPUs (AMD EPYC).", "r²SCAN+rVV10 relaxation of a slab in our DFT code, 4 runs (36 to 132 atoms): 38 to 1,815 s each on 16 vCPUs (Intel Xeon).", "r²SCAN+rVV10 single point of a slab in our DFT code, 3 runs (36 to 132 atoms): 17 to 227 s each on 16 vCPUs (AMD EPYC, Intel Xeon)."]}